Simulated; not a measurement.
{"series": "H at the Σ5 (210)[001] symmetric tilt boundary of bcc metals", "what_changes": "the host", "about": "These values are gathered from the members' own records, and the series may have further members that aren't given here. A pair of members is compared in the methods that have both. The methods disagree on it if two put it in opposite orders, each by more than any stated margin, and it's otherwise too close to tell if one is within that margin. Signs are counted likewise. A percentage is null where the mean size is within the margin. Agreement between methods doesn't show that they're right.", "quantities": [{"quantity": "segregation energy, in eV: the guest's lowest form at the boundary less its lowest in the bulk, so negative where it's bound", "methods_and_checks": ["r²SCAN relaxations, from a learned potential's search, with the other methods as single points on those structures, scaled to their own lattices. They're at 0 K, with one guest in a small periodic cell. In our tests on 14 cases in metals, twice the area moved the lowest segregation energy by 0.04 eV on average (6% of the mean size, and at most 0.20 eV), and the change in the work of separation by 0.05 eV on average (5% of the mean size, and at most 0.39 eV). Harder searches on other potentials found a form over 0.05 eV lower, in the bulk or at the boundary, in none of 40 random cases, and on the faces in 1 of 40. This sort missed its lab check, of segregation energies in metals. Differences between guests' enthalpies in one metal were off by 0.43 eV, or 139% of their measured size. The median of three of our higher-energy boundaries stood for a polycrystal. Ours is the lowest site's energy at 0 K, while a measurement is made hot, and averages over many sites."], "members": [{"member": "Mo", "r²SCAN": -0.89, "PBEsol": -0.93, "RPBE": -0.83}, {"member": "W", "r²SCAN": -1.03, "PBEsol": -1.05, "RPBE": -0.97}], "agreement": {"margin": 0.05, "all methods": {"on_each_member's_sign": {"agree": 2, "disagree": 0}, "on_each_pair's_order": {"agree": 1, "disagree": 0}}, "PBEsol against r²SCAN": {"on_each_member's_sign": {"agree": 2, "disagree": 0}, "on_each_pair's_order": {"agree": 1, "disagree": 0}, "mean_difference": -0.03, "mean_absolute_difference_as_percent_of_the_mean_size": 3.1, "mean_absolute_difference_in_changes_between_members_as_percent_of_their_mean_size": 14.3}, "RPBE against r²SCAN": {"on_each_member's_sign": {"agree": 2, "disagree": 0}, "on_each_pair's_order": {"agree": 1, "disagree": 0}, "mean_difference": 0.06, "mean_absolute_difference_as_percent_of_the_mean_size": 6.3, "mean_absolute_difference_in_changes_between_members_as_percent_of_their_mean_size": 0.0}}}, {"quantity": "change in the ideal work of separation, in eV for each guest, when the boundary is parted into two free faces, with the guest in its lowest form on or just under either face", "methods_and_checks": ["r²SCAN relaxations, from a learned potential's search, with the other methods as single points on those structures, scaled to their own lattices. They're at 0 K, with one guest in a small periodic cell. In our tests on 14 cases in metals, twice the area moved the lowest segregation energy by 0.04 eV on average (6% of the mean size, and at most 0.20 eV), and the change in the work of separation by 0.05 eV on average (5% of the mean size, and at most 0.39 eV). Harder searches on other potentials found a form over 0.05 eV lower, in the bulk or at the boundary, in none of 40 random cases, and on the faces in 1 of 40. This sort passed its lab check, of the sign of a guest's effect on cohesion in metals. Most of those measurements are loose, and the size of the change is unchecked."], "members": [{"member": "Mo", "r²SCAN": -0.72, "PBEsol": -0.59, "RPBE": -0.68}, {"member": "W", "r²SCAN": -0.9, "PBEsol": -0.75, "RPBE": -0.88}], "agreement": {"margin": 0.05, "all methods": {"on_each_member's_sign": {"agree": 2, "disagree": 0}, "on_each_pair's_order": {"agree": 1, "disagree": 0}}, "PBEsol against r²SCAN": {"on_each_member's_sign": {"agree": 2, "disagree": 0}, "on_each_pair's_order": {"agree": 1, "disagree": 0}, "mean_difference": 0.14, "mean_absolute_difference_as_percent_of_the_mean_size": 17.3, "mean_absolute_difference_in_changes_between_members_as_percent_of_their_mean_size": 11.1}, "RPBE against r²SCAN": {"on_each_member's_sign": {"agree": 2, "disagree": 0}, "on_each_pair's_order": {"agree": 1, "disagree": 0}, "mean_difference": 0.03, "mean_absolute_difference_as_percent_of_the_mean_size": 3.7, "mean_absolute_difference_in_changes_between_members_as_percent_of_their_mean_size": 11.1}}}]}